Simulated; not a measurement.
{"title": "Diffusion of Zn through hexagonal VN, as an interstitial", "series": ["Guests in hexagonal VN, between the sites", "Zn in conducting nitrides, between the sites"], "method": "Plane-wave PAW DFT in our DFT code, in a neutral periodic cell of the ideal crystal, of fixed size, at 0 K, with no zero-point energy or spin–orbit coupling. The learned potential PET-OMat-S 1.0 proposed starting structures, and gives none of the values. r²SCAN relaxed them with quicker settings: a 2×2×2 k-mesh, a smearing of 0.2 eV, coarser grids, larger cores for a host's late metals, and plane waves that fade out around 390 eV. r²SCAN's energies are single points at those structures, on a 6×6×6 mesh (interpolated from a coarser one) with that cutoff at 510 eV and a search for lower electronic and magnetic states, and are extrapolated from a smearing of 0.1 eV to none. PBEsol, RPBE and optB86b-vdW gave single points on the coarse mesh, with spin only where r²SCAN has moments and with those structures stretched to each one's own lattice, and take r²SCAN's correction for the mesh.", "search": "The potential found 16 forms and tried 65 paths between them. r²SCAN then made 21 relaxations, screened the saddles that could matter by single points, and made 5 climbing-image elastic bands, from bent starts. No saddle's vibrations were calculated. The search lets the guest push out a host atom that stays near, but adds no other defect to the ideal crystal. This is diffusion through the perfect lattice, while in a real film grain boundaries are often much faster.", "definitions": "The migration barrier is the highest saddle of the lowest path found on which the guest can travel without end, over the defect's lowest form. The highest saddle over the guest's own element is the solution energy plus the barrier. The guest comes from hexagonal close-packed Zn. A relaxation volume is by how much the defect would swell the crystal at a fixed shape (which the bulk modulus also assumes), and directions are on the conventional cell's three axes.", "known_errors": "Interstitials' barriers in compounds haven't been checked against measurements. In tests, a final mesh 1.6 times as dense moved 9 barriers by 0.01 eV on average (0.4% of their size, and 0.03 eV at most), and 21 vacancies' formation energies by 0.03 eV on average (1.4% of their size, and 0.13 eV at most). Cells of twice the size moved 14 barriers by 0.09 eV on average (3.0% of their size, and 0.39 eV at most), and 12 vacancies' formation energies by 0.07 eV on average (2.3% of their size, and 0.29 eV at most). VASP in our DFT code's place moved 7 barriers by 0.01 eV on average (0.3% of their size, and 0.02 eV at most), and 4 vacancies' formation energies by 0.01 eV on average (0.3% of their size, and 0.02 eV at most). The search can miss a lower path or form. Of 53 routes that a test searched again, twice as hard and with other potentials, 4 ended with a saddle or a resting form over 0.1 eV lower, and 2 with one that much higher, by up to 23% of the barrier. ", "host": {"name": "hexagonal VN", "structure": "WC type", "space_group": "P-6m2 (187)", "r²SCAN lattice constants, Å": [2.728, 2.728, 2.633], "r²SCAN bulk modulus, GPa": 359, "supercell": "128 sites, at least 10.53 Å from their images", "formation energy, eV per atom": {"r²SCAN": -1.35, "PBEsol": -1.38, "RPBE": -0.97, "optB86b-vdW": -1.37}, "r²SCAN mean Bader charges, e": {"V": 1.49, "N": -1.49}, "r²SCAN chemical potentials, in eV from the pure elements'": {"V-rich": {"V": 0.0, "N": -2.71}, "N-rich": {"V": -2.71, "N": 0.0}}}, "values": {"migration barrier, eV": {"r²SCAN": 2.4, "PBEsol": 2.53, "RPBE": 2.19, "optB86b-vdW": 2.35}, "solution energy, eV": {"r²SCAN": 9.81, "PBEsol": 9.85, "RPBE": 9.6, "optB86b-vdW": 9.73}, "highest saddle over the guest's own element, eV": {"r²SCAN": 12.2, "PBEsol": 12.37, "RPBE": 11.8, "optB86b-vdW": 12.08}, "directions": "That barrier is for travel in all three dimensions.", "agreement": "r²SCAN, PBEsol, RPBE and optB86b-vdW put the migration barrier from 2.19 to 2.53 eV, a spread of 14% of r²SCAN's value."}, "rates": {"about": "Each is log₁₀ of a rate in s⁻¹, as ν exp(−E/kT) with that functional's energy. ν is 6.9 THz, the frequency in a sine-shaped well of the limiting hop's r²SCAN height, length and mass. That leaves out the entropy and the number of equivalent hops, which can add two or more decades, and an error of 0.1 eV is 0.75 decades at 400 °C.", "one interstitial's passages over the highest saddle": {"100 °C": {"r²SCAN": -19.5, "PBEsol": -21.3, "RPBE": -16.8, "optB86b-vdW": -18.9}, "400 °C": {"r²SCAN": -5.1, "PBEsol": -6.1, "RPBE": -3.6, "optB86b-vdW": -4.7}, "800 °C": {"r²SCAN": 1.6, "PBEsol": 1.0, "RPBE": 2.5, "optB86b-vdW": 1.8}}}, "the lowest form, in r²SCAN": {"form": "The guest lies off the sites, 1.57 Å from the nearest.", "guest's nearest atoms' distances, Å": {"N": [1.79, 1.79, 1.79], "V": [2.22, 2.22, 2.22, 2.22, 2.22, 2.22]}, "guest's Bader charge, e": 0.3, "guest's Bader volume, Å³": 8.0, "guest's moment, μB": 0.0, "relaxation volume, Å³": 16.6, "atoms around the guest (x y z from it, Å)": "N -1.55 0.89 0.00; N 0.00 -1.79 0.00; N 1.55 0.89 0.00; V 1.49 -0.86 1.40; V -1.49 -0.86 1.40; V 0.00 1.72 1.40; V 1.49 -0.86 -1.40; V 0.00 1.72 -1.40; V -1.49 -0.86 -1.40; N -1.38 0.80 2.65; N 0.00 -1.60 2.65; N 1.38 0.80 2.65; N -1.38 0.80 -2.65; N 0.00 -1.60 -2.65; N 1.38 0.80 -2.65; N 2.76 -1.59 0.00; N -2.76 -1.59 0.00; N 0.00 3.19 0.00; V -2.77 1.60 1.34; V 0.00 -3.20 1.34; V -2.77 1.60 -1.34; V 2.77 1.60 1.34"}, "the highest saddle, in r²SCAN": {"on a hop in which": "the guest moves 1.58 Å and an atom of V moves 1.2 Å", "guest's nearest atoms' distances, Å": {"N": [1.8, 2.0, 2.07], "V": [2.05, 2.11, 2.27]}, "guest's Bader charge, e": 0.71, "guest's Bader volume, Å³": 7.9, "guest's moment, μB": 0.01, "relaxation volume, Å³": 19.2, "atoms around the guest (x y z from it, Å)": "N -1.31 0.14 1.22; N 1.71 0.21 1.03; V 0.96 1.73 -0.56; N -1.19 0.12 -1.69; V -1.27 -1.65 -0.33; V 1.69 -1.48 -0.32; N 1.66 0.18 -1.68; N 0.25 -2.21 1.03; V 0.24 1.00 2.34; V -2.49 0.96 -0.29; N 0.25 -2.22 -1.63; N 0.29 2.63 1.03; V -1.14 -1.41 2.37; V 0.23 0.95 -2.95; V 1.62 -1.38 2.33; N 0.11 2.65 -1.85; V 3.13 0.96 -0.28; V -1.13 -1.41 -2.94"}, "path": {"about": "Energies here are r²SCAN's with the quicker settings, over form A, which is the lowest with the final ones. These hops can be repeated without end, and each round advances the guest by 2.63 Å along [0 0 1] on average.", "forms": {"A": {"energy, eV": 0.0, "form": "The guest lies off the sites, 1.57 Å from the nearest."}, "B": {"energy, eV": 2.21, "form": "The guest lies off the sites, 0.84 Å from the nearest. Empty or shared site: V (0.8 Å from the guest). An atom of V (2.1 Å from the guest) lies off the sites, 1.94 Å from an atom of N."}}, "hops": [{"from": "A", "to": "B", "in which": "the guest moves 1.58 Å and an atom of V moves 1.2 Å", "top, eV": 2.37}, {"from": "B", "to": "A", "in which": "the guest moves 1.58 Å and an atom of V moves 1.2 Å", "top, eV": 2.37}]}, "run_times": ["r²SCAN relaxation of the perfect supercell, in our DFT code (128 atoms): 50 s on 16 vCPUs (AMD EPYC).", "r²SCAN single points at the full cutoff, on the fine mesh with a search for lower electronic states, and on the coarse mesh, in our DFT code (128 atoms): 379 s on 32 vCPUs (AMD EPYC).", "single points in PBEsol, RPBE, optB86b-vdW, in our DFT code (128 atoms): 97 s on 8 vCPUs (AMD EPYC).", "relaxations of a reference crystal or molecule in each functional, in our DFT code, 8 runs (1 to 2 atoms): 7 to 26 s each on 8 vCPUs (AMD EPYC).", "a search for forms and paths with the learned potential PET-OMat-S 1.0, which only proposes structures (129 atoms): 1,651 s on 8 vCPUs (AMD EPYC).", "a stretch of the search for the lowest path, which is many r²SCAN relaxations and elastic bands, in our DFT code (129 atoms): 181 s on one H100.", "r²SCAN single points at the full cutoff, on the fine mesh with a search for lower electronic states, and on the coarse mesh, in our DFT code, 3 runs (129 atoms): 34 to 74 s each on one H100.", "single points in PBEsol, RPBE, optB86b-vdW, in our DFT code (129 atoms): 45 s on one H100."]}